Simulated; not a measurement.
{"reaction": "Ir(acac)(CO) + CH3CH2I → Ir(C2H5)(acac)I(CO)", "what": "Oxidative addition in the gas: the metal inserts into the C–I bond of CH3CH2I.", "abbreviations": {"acac": "acetylacetonate, C5H7O2"}, "about": "One reaction of two uncharged molecules in the gas. The first is a precursor for atomic layer or chemical vapour deposition, a fragment of one or the product of its earlier exchanges, and the other a co-reactant, etchant, by-product or radical that it may meet. Such reactions run where doses overlap, and are only analogues of those on a surface. The reaction was listed by rule, so the same pair may react faster in another way, and its molecules may never have been made. Each is taken as a monomer, though some, such as BH3 and many of Al's, dimerise. Formulas show which atoms are joined, and no multiple bonds.", "method": {"program": "PySCF 2.15.1, in Gaussian basis sets with density fitting. Elements beyond Kr have scalar-relativistic core potentials, and lighter ones no relativity.", "search": "The learned potential OrbMol-v2 searched each molecule's shapes, conformers and spins. It sought the path from random guesses with the bonds half made, and by drawing the free molecules together, and followed each saddle down on both sides. Isomers of one complex are taken to interconvert freely.", "structures": "The lowest few forms of each molecule and the lowest path's saddles were relaxed in ωB97X-D3(BJ), in def2-TZVP with def2-SVP on C and H. So were that path's intermediates, and the reactants' complex and the deepest one where the potential binds them by over 34 kJ/mol, in one whole spin. That functional also gave the harmonic vibrations (by finite differences), the dipoles, the Mayer bond orders and the Hirshfeld charges, whose free atoms are spherical, spin-restricted Hartree–Fock ones.", "energies": "Single points on those structures in def2-TZVPD, with no counterpoise correction. ωB97M-V is the main method, and each molecule has the spin that is lowest in it. Open shells are unrestricted, and so is a singlet saddle, pair's complex or molecule with a partly filled d shell, where ωB97X-D3(BJ) finds that lower. Those states were tested for stability only in that functional, from which the others start. The d⁰ molecules of Cr, Ru and Os were tested too, unless a doubt says otherwise, but are taken as open shells only where all four functionals prefer that by 8 kJ/mol or more, since exact exchange favours it. Other singlet molecules are restricted and untested. r²SCAN has no exact exchange, and usually puts barriers too low. Spin–orbit coupling is left out, but for the levels of free O, OH and halogen atoms, which are from separate first-order PBE0 runs in our DFT code.", "thermal_terms": "Ideal gases at 1 bar, of rigid rotors with unscaled harmonic vibrations, each in one conformer. The entropy of modes under about 100 cm⁻¹ is damped by Grimme's formula. All the methods share these terms.", "rates": "Transition-state theory from the free reactants over each saddle, with Eckart's tunnelling. That is in series with their meeting, as hard spheres 5 Å across, and with the products' parting, by detailed balance with such a meeting (or for a single product, with its falling apart at kT/h). They're forward rates, in the limit of high pressure, with any complex in a steady state. An error of 10 kJ/mol changes one eightfold at 300 °C. The shared entropies' error can be tenfold too, and isn't in the spread."}, "known_errors": ["Against measurements on small molecules, ωB97M-V missed three of our five marks. Its reaction enthalpies are off by 7 kJ/mol on average (8%) in 27 cases with no transition metal, which passed, and by 20 (24%) in 14 with one, which missed. Its 16 rates of abstraction are off threefold on average, which passed. Its 12 other rates are off twentyfold, and their changes between like cases by 106%, which missed. The worst are its only two of transition metals: Ti(NMe2)4 with NH3 is ten million times too slow, for no known reason, and Fe(CO)4 with H2, which changes spin, 20,000 times too fast. Its 20 activation energies are off by 7 kJ/mol (42%), which missed. In that order CCSD(T), which lacks that Ti case, is off by 6%, 16%, elevenfold, eightfold and 21%. Four more cases have no calculated rate. Nearly all the rates are of silanes and germanes, and none is of Mo, W, Ru, Rh or Ir, nor of an exchange between centres, a silylation, an addition to an oxo or a transfer of O.", "In 47 random cases with a rate, most of them small, a separate search from other random starts gave one over ten times higher in 1 (2%), by 300,000 times, and over ten times lower in 2.", "DFT refines only the potential's lowest saddle for a stage, unless that fails. "], "molecules": {"Ir(acac)(CO)": {"spin": "singlet", "charges_e": ["Ir +0.11"], "dipole_D": 4.44, "symmetry_number": 1}, "CH3CH2I": {"spin": "singlet", "reacting_bonds": ["C–I 2.13 Å, order 1.03"], "charges_e": ["C -0.08"], "dipole_D": 1.91, "symmetry_number": 1}, "Ir(C2H5)(acac)I(CO)": {"spin": "singlet", "reacting_bonds": ["Ir–C 2.05 Å, order 0.98", "Ir–I 2.59 Å, order 0.90"], "charges_e": ["Ir +0.27"], "dipole_D": 6.5, "symmetry_number": 1}}, "the_parted_bond_in_the_product": "C–I 3.44 Å, order 0.04", "reaction_enthalpy_at_298_K_kJ_mol": {"ωB97M-V": -236.3, "PW6B95-D3(BJ)": -231.3, "PBE0-D3(BJ)": -239.7, "r²SCAN-D4": -246.9, "range": "15.6 kJ/mol, 7% of their mean size", "signs": "agree"}, "of_which_zero_point_kJ_mol": 4.3, "reaction_entropy_at_298_K_J_mol_K": -183.0, "ωB97M-V_reaction_free_energy_at_1_bar_kJ_mol": {"100 °C": -167.2, "200 °C": -147.9, "300 °C": -128.6, "400 °C": -109.4}, "paths": [{"whole_spin": "singlet", "tries": 88, "path": "The lowest found. A lower one may exist.", "stages": [{"saddle_between": "the reactants' complex and the product, by descents in DFT", "imaginary_mode_cm-1": "364i", "enthalpy_over_the_free_reactants_at_298_K_kJ_mol": {"ωB97M-V": -51.0, "PW6B95-D3(BJ)": -59.6, "PBE0-D3(BJ)": -63.9, "r²SCAN-D4": -70.1, "range": "19.1 kJ/mol, 31% of their mean size", "signs": "agree"}, "of_which_zero_point_kJ_mol": -1.1, "entropy_at_298_K_J_mol_K": -180.8, "parting": ["C–I 2.39 Å, order 0.73"], "forming": ["Ir–C 2.60 Å, order 0.30", "Ir–I 2.58 Å, order 0.69"], "charge_on_the_first_reactants_atoms_e": -0.18, "structure_Å": "Ir 0.00 0.00 0.00; C 1.71 -3.95 0.41; H 1.99 -4.57 1.27; H 0.96 -4.48 -0.20; H 2.59 -3.78 -0.23; C 1.14 -2.61 0.83; O 0.83 -1.85 -0.15; C 1.00 -2.32 2.20; H 1.31 -3.08 2.90; C 0.48 -1.13 2.73; C 0.38 -0.96 4.22; H -0.67 -0.80 4.49; H 0.94 -0.05 4.52; H 0.78 -1.82 4.77; O 0.06 -0.13 2.05; C -0.09 0.15 -1.81; O -0.15 0.27 -2.96; C 1.34 3.25 -0.73; H 2.40 3.54 -0.63; H 0.73 4.16 -0.77; H 1.22 2.71 -1.68; C 0.98 2.37 0.44; H 0.92 2.87 1.41; H 1.65 1.50 0.53; I -1.39 2.15 0.33"}], "lowest_complexes_found": [{"what": "the reactants' complex", "enthalpy_over_the_free_reactants_at_298_K_kJ_mol": {"ωB97M-V": -145.8, "PW6B95-D3(BJ)": -146.5, "PBE0-D3(BJ)": -153.2, "r²SCAN-D4": -150.1, "range": "7.4 kJ/mol, 5% of their mean size", "signs": "agree"}, "entropy_at_298_K_J_mol_K": -169.7, "parting": ["C–I 2.13 Å, order 0.99"], "forming": ["Ir–C 3.58 Å, order 0.00", "Ir–I 2.55 Å, order 0.69"], "charge_on_the_first_reactants_atoms_e": -0.27}]}], "rates": {"°C": [100, 200, 300, 400], "log10_rate_constant_cm3_per_molecule_and_s": {"ωB97M-V": [-9.7, -10.4, -11.2, -11.8], "PW6B95-D3(BJ)": [-9.7, -9.8, -10.5, -11.1], "PBE0-D3(BJ)": [-9.7, -9.7, -10.1, -10.8], "r²SCAN-D4": [-9.7, -9.6, -9.8, -10.4], "range": [0.0, 0.8, 1.4, 1.4]}, "ωB97M-V_log10_chance_per_collision": [-0.1, -0.8, -1.6, -2.3], "ωB97M-V_limited_at_300_°C_by": "a saddle", "ωB97M-V_tunnelling_factor_at_the_highest_saddle": [1.0, 1.0, 1.0, 1.0]}, "doubts": ["A single product has to lose its energy in collisions, so at a reactor's low pressure the rate can be far lower, or the product may fall apart in another way.", "Only side-on paths were sought, and none by attack on the carbon's back or by radicals.", "Some of these results are doubtful; see the notes after them."], "notes_on_the_results": {"doubts": ["Its highest saddle lies below the free reactants in electronic energy, where transition-state theory overstates the rate. No barrier was sought on the way into the complex before it."]}, "run_times": ["search over shapes, conformers and spins, with the learned potential OrbMol-v2, 2 runs (8 to 17 atoms): 19 to 68 s each on 4 vCPUs (AMD EPYC).", "ωB97X-D3(BJ) relaxations and vibrations, and single points in four functionals, in PySCF (17 atoms): 4,318 s on 8 vCPUs (AMD EPYC).", "ωB97X-D3(BJ) relaxations and vibrations, and single points in four functionals, in PySCF (8 atoms): 100 s on 4 vCPUs (AMD EPYC).", "search over shapes, conformers and spins, with the learned potential OrbMol-v2 (25 atoms): 162 s on 16 vCPUs (AMD EPYC).", "ωB97X-D3(BJ) relaxations and vibrations, and single points in four functionals, in PySCF (25 atoms): 4,846 s on 16 vCPUs (AMD EPYC).", "search for a reaction's path, with the learned potential OrbMol-v2 (25 atoms): 704 s on 16 vCPUs (Intel Xeon).", "ωB97X-D3(BJ) saddle search and vibrations, and single points in four functionals, in PySCF (25 atoms): 6,872 s on 16 vCPUs (AMD EPYC).", "ωB97X-D3(BJ) relaxation of a complex, its vibrations, and single points in four functionals, in PySCF (25 atoms): 3,692 s on 16 vCPUs (AMD EPYC)."]}